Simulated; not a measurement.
{"property": "nucleation of a metal on a surface: a small cluster, flat against heaped", "metal": "W", "atoms": 6, "substrate": "bare GaN(10-10)", "series": ["W clusters on bare GaN(10-10), by the number of atoms", "Clusters of 6 atoms on bare GaN(10-10), by the metal", "Clusters of 6 W atoms, by the substrate"], "slab": "The slab was cut from the bulk crystal, with 4 bilayers and a bare, relaxed back. The lowest 2 are held. Its cell has 96 atoms.", "method": "Plane-wave PAW DFT, with a dipole correction, a 2×2 k-mesh and 0.03 eV of Gaussian smearing, from which the energies are extrapolated to none. r²SCAN+rVV10 (cutoff 510 eV) chose the structures. PBEsol (510 eV) and rev-vdW-DF2 (510 eV) relaxed those again wherever they give a value, with no wider search. All are on r²SCAN+rVV10's lattice. HSE06+D3(BJ) (510 eV) gives single points on r²SCAN+rVV10's structures. In the DFT code each final energy had a search for lower electronic states with collinear spins, which doesn't try every magnetic order. There is no spin–orbit, zero-point or thermal term, and no vibrations were calculated. The free atom is in each method's lowest state, which needn't be the real atom's.", "search": "The learned potentials PET-MAD-S v1.6.0 and PET-OMat-S v1.0.0 (with D3) and a third one relaxed 510 random, grown and altered starts, and any that split or came within 4.3 Å of its periodic image was dropped. r²SCAN+rVV10 at 450 eV on a 1×1 k-mesh shifted off Γ began to relax 24 of their low structures, and went on with 9, of which 3 had the full settings. A potential also chose some of the relaxations' steps, but every structure here ends on DFT's own forces (at most 0.06 eV/Å, or 0.08 in the other relaxed methods).", "definitions": "A cluster is heaped if an atom sits on top of others, or stands over 1.2 Å above one and clearly further from the slab, so an upright one counts. Any other is called flat, and can be tilted, puckered or even three-dimensional. Either may be a saddle. One under which a bond of the slab has parted counts apart, as reacted. Reactions, alloying and defects weren't searched for. But for their difference, the energies are of the lower of flat and heaped, and a positive binding is a gain.", "known_errors": "This method missed our own marks against measurements. In r²SCAN+rVV10, dimers' binding on metals had a median error of 47% (0.09 eV; always guessing the measured median gives 34%), too strong in 6 of 14, with the right sign in 10 of 11 changes over 0.1 eV. Lone atoms' binding, nearly all on metals, had a median error of 26% (0.53 eV; always guessing the measured median gives 15%), too strong in 21 of 26, with the right sign in 48 of 62 changes over 0.1 eV. Whether the flat cluster of six is the lower gave the observed wetting in 50 of 59 pairs, and wrongly said 'wets' in 9 and 'does not wet' in 0, while guessing that metals alone are wetted gets 50. No nitride, silica or passivated face was among these. A search of twice the effort from another seed, on 25 random pairs of this sort, ended over 0.1 eV lower for 8 of 129 structures and as much higher for 1 (by at most 1.2 eV, or 11% of that one's binding against free atoms). It found 6 forms that the first hadn't, and missed 3. With a denser mesh (and a metal one layer thicker) or a wider sheet, the binding per atom of 12 clusters of four against free atoms moved by at most 0.09 eV (2%). Heaped less flat moved by at most 0.11 eV (10% of its mean size), but for one case whose new search missed the lowest heap, by 2.0 eV.", "doubts": ["Some of these results are doubtful; see the notes after them."], "note": "Its flat form's atoms differ in height by 1.0 Å, so that form isn't a level layer.", "energies_eV": {"heaped less flat, for the whole cluster (positive if flat is lower)": {"r²SCAN+rVV10": 0.27, "PBEsol": -0.09, "rev-vdW-DF2": -0.02, "HSE06+D3(BJ)": 0.55}, "binding per atom, against lone adatoms": {"r²SCAN+rVV10": 1.64, "PBEsol": 1.71, "rev-vdW-DF2": 1.46, "HSE06+D3(BJ)": 1.7}, "binding of the last atom, against a lone adatom": {"r²SCAN+rVV10": 2.58, "PBEsol": 2.62, "rev-vdW-DF2": 2.27}, "energy per atom over the bulk metal": {"r²SCAN+rVV10": 2.51, "PBEsol": 2.51, "rev-vdW-DF2": 2.31}, "binding per atom, against free atoms": {"r²SCAN+rVV10": 5.84, "PBEsol": 6.63, "rev-vdW-DF2": 6.42, "HSE06+D3(BJ)": 5.78}, "binding against two clusters, of 4 and 2 atoms": {"r²SCAN+rVV10": 3.13, "PBEsol": 3.47, "rev-vdW-DF2": 3.14, "HSE06+D3(BJ)": 3.2}, "binding against two clusters, of 3 and 3 atoms": {"r²SCAN+rVV10": 3.81, "PBEsol": 3.91, "rev-vdW-DF2": 3.68}}, "agreement_on_the_sign": {"heaped less flat, for the whole cluster (positive if flat is lower)": "the methods disagree", "binding per atom, against lone adatoms": "all 4 methods agree"}, "structures_in_r²SCAN+rVV10": {"surface_cell_ang": [[10.85, 0.0], [-4.94, 9.09]], "flat": {"shape": "three-dimensional", "raised_atoms": 0, "distances_between_neighbours_ang": [2.31, 2.33, 2.38, 2.49, 2.51, 2.61, 2.73, 2.84, 2.93], "each_atom's_nearest_in_the_slab_ang": ["N 1.99", "Ga 2.70", "Ga 2.62", "N 1.93", "N 1.95", "N 1.88"], "heights_over_the_clean_slab's_highest_atom_but_H_ang": [1.93, 2.67, 2.67, 1.87, 1.77, 1.7], "largest_move_of_a_slab_atom_but_H_ang": 0.67, "bader_charge_e": 2.0, "atoms'_Hirshfeld_moments_muB": [0.8, 0.8, -0.1, 0.5, 0.6, -0.4], "moment_of_the_cell_muB": 2.0, "highest_filled_and_lowest_empty_level_on_the_mesh_from_the_vacuum_eV": [-4.38, -3.82], "binding_within_the_cluster_lifted_off_and_frozen_eV": 20.69, "binding_of_that_frozen_cluster_to_the_slab_eV": 14.34, "distance_to_its_periodic_image_ang": 5.5, "atoms_from_its_middle_ang": ["W -0.27 2.40 -0.17", "W -0.63 -0.32 0.57", "W 1.48 0.79 0.57", "W -2.38 1.46 -0.23", "W 1.88 -1.53 -0.33", "W -0.08 -2.80 -0.40"], "nearest_slab_atoms_ang": ["N -0.25 -3.07 -2.25", "N -2.65 1.35 -2.14", "N 2.50 -1.62 -2.17", "N 0.07 2.85 -2.08", "Ga 1.14 1.05 -2.02", "Ga -1.59 -0.49 -1.95", "Ga 0.80 -5.03 -1.77", "Ga 3.48 -3.43 -1.86", "Ga 0.87 -1.82 -3.17", "Ga -1.60 2.71 -3.04", "Ga -2.00 -3.41 -3.00"]}, "heaped": {"shape": "three-dimensional", "raised_atoms": 2, "distances_between_neighbours_ang": [2.31, 2.33, 2.35, 2.46, 2.47, 2.55, 2.56, 2.76, 2.8, 2.83, 3.01], "each_atom's_nearest_in_the_slab_ang": ["N 2.10", "Ga 4.27", "N 2.06", "N 2.12", "N 2.06", "Ga 3.80"], "heights_over_the_clean_slab's_highest_atom_but_H_ang": [2.02, 3.79, 1.69, 1.76, 1.99, 3.54], "largest_move_of_a_slab_atom_but_H_ang": 0.5, "bader_charge_e": 1.85, "atoms'_Hirshfeld_moments_muB": [-0.5, 0.0, 0.2, 0.0, 0.4, -0.1], "moment_of_the_cell_muB": 0.0, "highest_filled_and_lowest_empty_level_on_the_mesh_from_the_vacuum_eV": [-3.93, -3.2], "binding_within_the_cluster_lifted_off_and_frozen_eV": 22.93, "binding_of_that_frozen_cluster_to_the_slab_eV": 11.83, "distance_to_its_periodic_image_ang": 7.4, "atoms_from_its_middle_ang": ["W 0.63 1.96 -0.45", "W 0.50 0.14 1.33", "W -0.07 -1.67 -0.78", "W 1.94 -0.46 -0.70", "W -1.48 0.97 -0.48", "W -1.52 -0.95 1.08"], "nearest_slab_atoms_ang": ["N 0.16 -3.02 -2.32", "N -2.23 1.41 -2.35", "N 0.55 2.88 -2.34", "N 2.93 -1.47 -2.28", "Ga 1.44 1.15 -2.72", "Ga -1.27 -0.33 -2.67", "Ga 1.31 -1.79 -3.38", "N 0.36 -0.10 -3.64", "Ga -1.53 -3.34 -3.28", "Ga -1.18 2.80 -3.27", "Ga 4.13 -0.27 -3.28"]}}, "states_in_HSE06+D3(BJ)": {"flat": {"moment_of_the_cell_muB": 2.0, "highest_filled_and_lowest_empty_level_on_the_mesh_from_the_vacuum_eV": [-4.45, -3.51]}, "heaped": {"moment_of_the_cell_muB": 0.0, "highest_filled_and_lowest_empty_level_on_the_mesh_from_the_vacuum_eV": [-3.97, -2.92]}, "clean slab": {"band_edges_from_the_vacuum_on_a_2x2_mesh_through_Gamma_eV": [-6.27, -3.46]}, "D3's_part_of_heaped_less_flat_which_can_jump_with_coordination_eV": 0.48}, "lone_adatom": {"binding_against_the_free_atom_eV": {"r²SCAN+rVV10": 4.2, "PBEsol": 4.93, "rev-vdW-DF2": 4.96, "HSE06+D3(BJ)": 4.08}, "in_r²SCAN+rVV10": {"each_atom's_nearest_in_the_slab_ang": ["N 1.91, N 1.91"], "heights_over_the_clean_slab's_highest_atom_but_H_ang": [1.18], "largest_move_of_a_slab_atom_but_H_ang": 0.72, "bader_charge_e": 1.19, "atoms'_Hirshfeld_moments_muB": [1.8], "moment_of_the_cell_muB": 2.0, "highest_filled_and_lowest_empty_level_on_the_mesh_from_the_vacuum_eV": [-4.6, -4.08]}}, "free_atom's_unpaired_electrons": {"r²SCAN+rVV10": 6.0, "PBEsol": 6.0, "rev-vdW-DF2": 6.0, "HSE06+D3(BJ)": 6.0}, "bulk_metal_cohesive_energy_eV": {"r²SCAN+rVV10": 8.35, "PBEsol": 9.14, "rev-vdW-DF2": 8.73}, "clean_slab_in_r²SCAN+rVV10": {"band_edges_from_the_vacuum_on_a_2x2_mesh_through_Gamma_eV": [-5.87, -3.91]}, "other_runs": "Those of the lone adatom, the clean slab and the other references are in this pair's record of two atoms, and each smaller cluster's in its own.", "notes_on_the_results": {"doubts": ["The lone adatom is only metastable. A separate search found one that stretches or opens a bond of the surface, and is more strongly bound by 0.66 eV in rev-vdW-DF2 (12% of its binding), 0.55 eV in PBEsol (10% of its binding) and 1.21 eV in r²SCAN+rVV10 (22% of its binding).", "With 5 and 6 W a learned potential gave a lower structure that came too near its periodic image, such as an endless chain, so a larger cell may hold a lower and longer shape.", "With 2, 4 and 5 W a reacted structure lies lower in r²SCAN+rVV10, so the intact ones that the energies use are only metastable.", "The program questioned the state or energy of the flat cluster of 5 in r²SCAN+rVV10 (reoriented_spins) and the heaped cluster in HSE06+D3(BJ) (dispersion_reference_change)."]}, "run_times": ["relaxations with a learned potential, and not DFT, 5 runs (102 atoms): 1 to 23 s each on one shared H100.", "search for a cluster's structures on the learned potential PET-MAD-S v1.6.0 (102 atoms): 468 s on 8 vCPUs (Intel Xeon).", "search for a cluster's structures on the learned potential PET-OMat-S v1.0.0 (102 atoms): 376 s on 8 vCPUs (Intel Xeon).", "r²SCAN+rVV10 points of a first look at a cluster, in the DFT code, 11 runs (102 atoms): 201 to 806 s each on 8 vCPUs (AMD EPYC, Intel Xeon).", "r²SCAN+rVV10 points of a first look at a cluster (first steps chosen on PET-MAD-S v1.6.0, corrected to them), in the DFT code, 5 runs (102 atoms): 280 to 857 s each on 8 vCPUs (AMD EPYC, Intel Xeon).", "r²SCAN+rVV10 points of a first look at a cluster (first steps chosen on PET-OMat-S v1.0.0, corrected to them), in the DFT code, 8 runs (102 atoms): 284 to 706 s each on 8 vCPUs (AMD EPYC, Intel Xeon).", "r²SCAN+rVV10 points that relax a cluster (first steps chosen on PET-MAD-S v1.6.0, corrected to them), in the DFT code (102 atoms): 118 s on 8 vCPUs (Intel Xeon).", "r²SCAN+rVV10 points that relax a cluster, in the DFT code, 4 runs (102 atoms): 56 to 232 s each on 8 vCPUs (AMD EPYC, Intel Xeon).", "r²SCAN+rVV10 points that relax a cluster (first steps chosen on PET-OMat-S v1.0.0, corrected to them), in the DFT code, 4 runs (102 atoms): 218 to 606 s each on 8 vCPUs (AMD EPYC, Intel Xeon).", "r²SCAN+rVV10 points that relax a cluster, with the search for lower states, in the DFT code (102 atoms): 651 s on 16 vCPUs (AMD EPYC).", "r²SCAN+rVV10 points that relax a cluster, with the search for lower states (first steps chosen on PET-MAD-S v1.6.0, corrected to them), in the DFT code (102 atoms): 524 s on 16 vCPUs (AMD EPYC).", "r²SCAN+rVV10 points that relax a cluster, with the search for lower states (first steps chosen on PET-OMat-S v1.0.0, corrected to them), in the DFT code (102 atoms): 806 s on 16 vCPUs (AMD EPYC).", "PBEsol points that relax a cluster, with the search for lower states, in the DFT code (102 atoms): 483 s on 16 vCPUs (AMD EPYC).", "rev-vdW-DF2 points that relax a cluster, with the search for lower states, in the DFT code (102 atoms): 494 s on 16 vCPUs (AMD EPYC).", "HSE06+D3(BJ) single point of a cluster on its slab, with the search for lower states, in the DFT code, 2 runs (102 atoms): 2,259 to 7,079 s each on 32 vCPUs (AMD EPYC 9755, Intel Xeon).", "r²SCAN+rVV10 single points of a cluster lifted off its slab, with the search for lower states, in the DFT code, 2 runs (6 atoms): 750 to 929 s each on 8 vCPUs (AMD EPYC 9755).", "PBEsol points that relax a cluster, with the search for lower states (first steps chosen on PET-OMat-S v1.0.0, corrected to them), in the DFT code (102 atoms): 720 s on 16 vCPUs (AMD EPYC).", "rev-vdW-DF2 points that relax a cluster, with the search for lower states (first steps chosen on PET-OMat-S v1.0.0, corrected to them), in the DFT code (102 atoms): 611 s on 16 vCPUs (AMD EPYC)."]}